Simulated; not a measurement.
{"formula": "Cs2LiYAt6", "space_group": "Fm-3m", "property": "electric field gradients and quadrupole couplings", "method": {"name": "r²SCAN+rVV10", "program": "dft", "known_error": "In our tests on 74 crystals, 83 quadrupole couplings of various elements lay typically 10% from the measured ones, and within 25% four times in five, though small ones can be far off."}, "notes": ["The gradients are for atoms at rest. Vzz is the tensor's principal value of largest size.", "Spin–orbit coupling is left out, which can move the gradients at and beside At. In our tests it moved some heavy elements' by next to nothing, and Bi's in Bi₂Se₃ by over half.", "We haven't compared a gradient at At with measurement, so the known error doesn't cover it.", "The remaining notes are on the crystal's structure and ground state.", "Nearly all the compounds of At from which the hull is built are copies of like elements' compounds, so a missing competing phase is likelier than usual.", "Spin–orbit coupling, left out unless a result names it, is strong in At. In our r²SCAN tests it raised four astatides' formation energies by 0.2 eV per At atom, lowered KAtF₄'s by as much, and narrowed the astatides' gaps by up to 0.9 eV.", "The gap in r²SCAN+rVV10 is typically 20 to 30% too narrow, by our tests.", "With spin–orbit coupling a gap in r²SCAN+rVV10 is usually too narrow, so it needn't be nearer the real one than the gap without."], "values": {"sites": {"Cs": {"Vzz_1e21_V_per_m2": 0.0}, "Li": {"Vzz_1e21_V_per_m2": 0.0}, "Y": {"Vzz_1e21_V_per_m2": 0.0}, "At": {"Vzz_1e21_V_per_m2": 37.3, "asymmetry": 0.0, "Vzz_axis": "along ⟨100⟩ (along its bonds to Li and Y)"}}}, "structure": {"cell": {"a": 12.193}, "sites": [["Cs", "8c", 0.25, 0.25, 0.25], ["Li", "4a", 0, 0, 0], ["Y", "4b", 0.5, 0.5, 0.5], ["At", "24e", 0.2469, 0, 0]], "relaxed_in": "r²SCAN+rVV10", "starting_structure": "a guess, made by putting other elements into another crystal's structure, with its cell estimated from like compounds, by learned potentials and a fit to DFT's volumes"}, "ground_state": {"method": "r²SCAN+rVV10", "program": "dft", "energy_above_hull_meV_per_atom": 13, "magnetic_order": "none"}, "notes_on_the_results": {"notes": ["Among the atoms of At, Vzz lies along 3 different directions.", "By Löwdin's projections, At's p orbital along the axis of Vzz holds 1.73 electrons, and the two across it 1.83 each on average. These counts move charge from anions to cations, so they compare only between sites with like neighbours, and to about 0.03 electron. In our tests an imbalance of under 0.2 electron followed the gradient poorly."]}, "run_times": {"this_property": ["r²SCAN+rVV10 single point with electric field gradients (10 atoms, 5×5×5 k-mesh): 27 s on 4 vCPUs (Intel Xeon).", "r²SCAN+rVV10 single point (10 atoms, 5×5×5 k-mesh): 38 s on 4 vCPUs (Intel Xeon).", "Together these used 4.3 vCPU-minutes."]}}